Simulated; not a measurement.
{"material": "P6₃/mmc MoTe₂(0001) on C2/c ZnSiO₃(110)", "family": "junctions of semiconductors and insulators", "design": {"substrate": "ZnSiO3", "film": "MoTe2", "fit": 1}, "method": "One abrupt interface between two stoichiometric slabs in vacuum, at 0 K, with the film strained to the substrate. Indices are on the axes of each space group's standard setting. Each crystal was relaxed beforehand in r²SCAN+rVV10 in VASP. The learned potential PET-MAD ranked its faces and endings, and with D3 chose the arrangement, and but for magnetic metals and some other magnets set the film's thinning and inner displacements and each slab's far face, which DFT holds as they are. r²SCAN+rVV10 in our DFT code (PAW, 480 eV, dipole correction) relaxed up to 6 Å on each side of the interface, and the same atoms of each slab alone, for up to three pairs of endings. The values are those of the pair with the highest work of separation less the cost of its two cuts, which is the potential's less what the bare slabs gain in DFT. Band edges are those of the unstrained bulk crystals in HSE06, plus any spin–orbit shift from r²SCAN in VASP, lined up by the atoms' potentials in each slab's middle, and followed to the interface along any field there.", "check_against_measurements": {"summary": "The valence offsets were compared with published measurements on 103 pairs, whatever face was measured, and the conduction offsets on 40, many of them derived from measured gaps. They were 0.91 and 0.93 eV off (root mean square). Half of the valence offsets were within 0.38 eV, but 19 missed by over 1 eV, and the worst by 3.9 eV. Sorted afterwards, those with a face that is said to be made neutral by a partly filled plane, or with a warning of a field, did no better than predicting no change, and those with a gap of over 6 eV were about 1.2 eV off. The work and the dipole are unchecked. About a fifth of the library was added after this comparison: most of its magnets, ordered alloys and semimetals, every crystal of over 24 atoms, and those with Pr, Nd or a noble gas.", "properties": {"valence offset": {"bar": "missed, with a mean error in a change of 0.92 eV, against a bar of 0.35 and 1.76 for predicting no change", "least_change_taken_as_resolved": "0.95 eV"}, "conduction offset": {"bar": "missed, with a mean error in a change of 0.70 eV, against a bar of 0.35 and 1.42 for predicting no change", "least_change_taken_as_resolved": "0.95 eV"}}}, "warnings": ["Nothing tests how far the two crystals would react in time, or whether this interface could be grown. Other faces, endings or oxygen contents can give very different values."], "substrate": {"formula": "ZnSiO3", "space_group": "C2/c", "lattice_lengths_A": [9.714, 9.108, 5.284], "face": "(110)", "cells_in_the_ending": 1, "outer_planes_before_relaxing": "O, ZnO at 0.5 Å, ZnSiO at 1.2 Å, O at 1.9 Å", "on_the_relaxed_bare_face": "each element's outermost atom lies at a depth of 0.0 Å for O, 0.6 Å for Zn and 1.0 Å for Si", "hse06_gap_eV": 5.55, "r2scan_rvv10_gap_without_spin_orbit_coupling_eV": 4.15, "spin_orbit_coupling_included": true, "bare_ionisation_energy_eV": 9.29, "bare_electron_affinity_eV": 3.74}, "film": {"formula": "MoTe2", "space_group": "P6_3/mmc", "lattice_lengths_A": [3.546, 3.546, 14.239], "face": "(0001)", "cells_in_the_ending": 1, "outer_planes_before_relaxing": "Te, Mo at 1.8 Å", "on_the_relaxed_bare_face": "each element's outermost atom lies at a depth of 0.0 Å for Te and 1.8 Å for Mo", "note": "The lattice lengths are the unstrained crystal's, and the bare levels the strained film's.", "hse06_gap_eV": 1.21, "r2scan_rvv10_gap_without_spin_orbit_coupling_eV": 0.9, "spin_orbit_coupling_included": true, "bare_ionisation_energy_eV": 5.19, "bare_electron_affinity_eV": 3.98}, "fit": "6 cells of MoTe₂(0001) on 2 of ZnSiO₃(110), with [11-20] along [1-12], in 67.9 Å² and 192 atoms; the film is strained by +4.6% and −0.7% in the plane and −1.2% along its normal", "values": {"valence_offset_eV": 3.44, "conduction_offset_eV": -0.9, "work_of_separation_J_per_m2": 0.4, "shortest_distance_across_A": 2.93, "interface_dipole_eV": -0.66, "alignment": "straddling (type I), with the lower conduction edge in MoTe₂ and the higher valence edge in MoTe₂"}, "standard_errors": {}, "definitions": {"valence_offset_eV": "The film's valence edge less the substrate's.", "conduction_offset_eV": "The film's conduction edge less the substrate's.", "work_of_separation_J_per_m2": "The energy to part the interface into two relaxed slabs, with the film still strained.", "shortest_distance_across_A": "The shortest distance between an atom of the substrate and one of the film.", "interface_dipole_eV": "How far joining raises the film's levels against the substrate's, from where a common vacuum level puts them."}, "search": ["the learned potential PET-MAD, with D3's dispersion, relaxed 32 placings, and has a work of separation of 0.41 J/m² for this one", "ZnSiO₃ ends, before relaxing and in one cell of its face, in O, ZnO at 0.5 Å, ZnSiO at 1.2 Å, O at 1.9 Å", "MoTe₂ ends, before relaxing and in one cell of its face, in Te, Mo at 1.8 Å"], "other_endings": [], "bonding": "shortest distance across 2.93 Å (Te–O, the film's atom first); contacts within 1.17 times their covalent radii and 0.7 Å of both atoms' shortest: Te–Zn 1.5 per nm² at 2.94 Å", "structure": {"cell_A": [[3.541, 6.426, 0.0], [-7.027, 6.426, 0.0], [0.0, 0.0, 60.48]], "symbols": "O Zn O O Si Zn O O O Si Si O O O Zn Si O O Zn O O Zn O O Si Zn O O O Si Si O O O Zn Si O O Zn O O Zn O O Si Zn O O O Si Si O O O Zn Si O O Zn O O Zn O O Si Zn O O O Si Si O O O Zn Si O O Zn O O Zn O O Si Zn O O O Si Si O O O Zn Si O O Zn O O Zn O O Si Zn O O O Si Si O O O Zn Si O O Zn O Te Mo Te Te Mo Te Te Mo Te Te Mo Te Te Mo Te Te Mo Te Te Mo Te Te Mo Te Te Mo Te Te Mo Te Te Mo Te Te Mo Te Te Mo Te Te Mo Te Te Mo Te Te Mo Te Te Mo Te Te Mo Te Te Mo Te Te Mo Te Te Mo Te Te Mo Te Te Mo Te Te Mo Te", "substrate_atoms": 120, "positions_from_the_learned_potential_A": [[0.34, 5.27, 7.38], [-5.6, 6.94, 8.02], [0.41, 2.44, 7.88], [3.28, 6.35, 8.8], [0.43, 4.02, 8.36], [-2.74, 8.15, 9.05], [1.71, 4.19, 9.38], [-4.49, 7.51, 9.59], [-0.94, 3.98, 9.36], [-3.94, 11.44, 9.67], [-4.94, 7.82, 11.11], [0.55, 2.02, 11.09], [-4.05, 11.81, 11.24], [-3.81, 8.9, 11.63], [1.37, 4.83, 12.08], [-0.55, 2.44, 12.24], [-4.92, 6.61, 12.19], [-0.18, 3.92, 12.74], [-1.27, 5.7, 12.95], [-2.24, 7.7, 13.37], [2.35, 5.03, 13.87], [-3.91, 7.04, 14.29], [-4.99, 8.81, 14.5], [-0.29, 6.12, 14.96], [-4.68, 10.3, 15.02], [0.48, 1.47, 15.14], [-3.21, 10.32, 15.74], [-2.83, 7.26, 16.06], [1.17, 4.26, 16.1], [-0.3, 4.98, 16.12], [-3.14, 7.79, 17.55], [-4.6, 8.5, 17.57], [-0.61, 5.51, 17.61], [-0.22, 2.44, 17.93], [-3.91, 11.3, 18.53], [1.25, 2.46, 18.64], [-3.14, 6.64, 18.71], [1.56, 3.95, 19.17], [0.48, 5.73, 19.38], [-5.78, 7.73, 19.8], [-1.19, 5.06, 20.3], [-2.16, 7.07, 20.71], [-3.27, 8.85, 20.95], [1.5, 6.17, 21.5], [-2.89, 10.33, 21.44], [-4.83, 7.94, 21.58], [0.36, 3.91, 22.1], [-6.42, 7.38, 22.46], [-3.98, 10.78, 22.61], [1.52, 4.97, 22.59], [0.43, 1.37, 24.0], [-2.63, 8.68, 24.14], [1.07, 5.28, 24.12], [-5.29, 8.69, 24.36], [-0.73, 4.65, 24.51], [-3.9, 8.75, 25.22], [-6.8, 6.49, 24.93], [-3.77, 10.3, 25.76], [2.08, 5.9, 25.71], [-3.83, 7.5, 26.21], [-4.95, 5.27, 7.38], [-0.32, 6.94, 8.02], [-1.33, 8.87, 7.88], [-2.0, 6.35, 8.8], [-1.31, 10.44, 8.36], [-0.99, 1.72, 9.05], [-3.57, 4.19, 9.38], [0.79, 7.51, 9.59], [-2.69, 10.4, 9.36], [-2.2, 5.01, 9.67], [0.34, 7.82, 11.11], [-1.19, 8.44, 11.09], [-2.31, 5.38, 11.24], [-2.07, 2.47, 11.63], [-3.91, 4.83, 12.08], [-2.3, 8.87, 12.24], [0.37, 6.61, 12.19], [-1.93, 10.35, 12.74], [-3.01, 12.12, 12.95], [-0.5, 1.28, 13.37], [-2.93, 5.03, 13.87], [1.38, 7.04, 14.29], [0.29, 8.81, 14.5], [-5.57, 6.12, 14.96], [-2.94, 3.88, 15.02], [-1.27, 7.89, 15.14], [-1.47, 3.9, 15.74], [2.46, 7.26, 16.06], [-4.11, 4.26, 16.1], [-2.04, 11.4, 16.12], [-1.39, 1.36, 17.55], [0.68, 8.5, 17.57], [-5.89, 5.51, 17.61], [-1.96, 8.87, 17.93], [-2.16, 4.87, 18.53], [-0.49, 8.89, 18.64], [2.14, 6.64, 18.71], [-3.72, 3.95, 19.17], [-4.81, 5.73, 19.38], [-0.5, 7.73, 19.8], [-2.93, 11.49, 20.3], [-0.42, 0.64, 20.71], [-1.51, 2.44, 20.96], [-3.81, 6.17, 21.48], [-1.14, 3.92, 21.44], [0.47, 7.95, 21.56], [-1.37, 10.29, 22.05], [-1.1, 7.32, 22.41], [-2.25, 4.36, 22.61], [-3.8, 4.95, 22.56], [-1.3, 7.75, 23.95], [-0.87, 2.38, 24.24], [-4.26, 5.29, 24.08], [-0.0, 8.68, 24.31], [-2.47, 11.15, 24.63], [-2.22, 2.41, 25.25], [-1.43, 6.44, 24.88], [-2.13, 3.96, 25.75], [-3.11, 5.81, 25.66], [1.42, 7.63, 26.29], [-1.98, 10.12, 53.1], [-5.52, 5.82, 51.33], [-1.99, 10.12, 49.56], [-5.52, 5.76, 46.18], [-1.99, 10.07, 44.41], [-5.52, 5.76, 42.63], [-1.99, 10.07, 39.15], [-5.52, 5.77, 37.38], [-1.99, 10.07, 35.6], [-5.52, 5.74, 32.24], [-1.97, 10.05, 30.49], [-5.5, 5.71, 28.67], [-0.25, 0.48, 53.1], [-0.24, 2.61, 51.33], [-0.25, 0.48, 49.56], [-0.25, 2.55, 46.18], [-0.25, 0.43, 44.41], [-0.24, 2.55, 42.63], [-0.25, 0.44, 39.15], [-0.25, 2.56, 37.38], [-0.25, 0.44, 35.6], [-0.26, 2.49, 32.22], [-0.24, 0.37, 30.44], [-0.23, 2.5, 28.68], [-2.0, 3.69, 53.1], [-2.0, 5.82, 51.33], [-2.0, 3.69, 49.56], [-2.0, 5.76, 46.18], [-2.01, 3.64, 44.41], [-2.0, 5.76, 42.63], [-2.01, 3.65, 39.15], [-2.0, 5.77, 37.38], [-2.0, 3.65, 35.6], [-1.98, 5.71, 32.2], [-2.0, 3.59, 30.44], [-2.01, 5.72, 28.68], [-3.75, 6.91, 53.1], [-3.75, 9.03, 51.33], [-3.76, 6.91, 49.56], [-3.75, 8.98, 46.18], [-3.76, 6.85, 44.41], [-3.75, 8.98, 42.63], [-3.76, 6.86, 39.15], [-3.75, 8.99, 37.38], [-3.76, 6.86, 35.6], [-3.74, 8.93, 32.25], [-3.76, 6.81, 30.46], [-3.73, 8.95, 28.76], [1.52, 3.69, 53.1], [1.53, 5.82, 51.33], [1.52, 3.69, 49.56], [1.52, 5.76, 46.18], [1.52, 3.64, 44.41], [1.53, 5.76, 42.63], [1.52, 3.65, 39.15], [1.52, 5.77, 37.38], [1.52, 3.65, 35.6], [1.53, 5.73, 32.21], [1.52, 3.58, 30.49], [1.54, 5.67, 28.69], [-0.23, 6.91, 53.1], [-0.23, 9.03, 51.33], [-0.23, 6.91, 49.56], [-0.23, 8.98, 46.18], [-0.24, 6.85, 44.41], [-0.23, 8.98, 42.63], [-0.24, 6.86, 39.15], [-0.23, 8.99, 37.38], [-0.23, 6.86, 35.6], [-0.21, 8.92, 32.22], [-0.22, 6.81, 30.42], [-0.24, 8.94, 28.69]], "relaxed_positions_A": [[0.34, 5.27, 7.38], [-5.6, 6.94, 8.02], [0.41, 2.44, 7.88], [3.28, 6.35, 8.8], [0.43, 4.02, 8.36], [-2.74, 8.15, 9.05], [1.71, 4.19, 9.38], [-4.49, 7.51, 9.59], [-0.94, 3.98, 9.36], [-3.94, 11.44, 9.67], [-4.94, 7.82, 11.11], [0.55, 2.02, 11.09], [-4.05, 11.81, 11.24], [-3.81, 8.9, 11.63], [1.37, 4.83, 12.08], [-0.55, 2.44, 12.24], [-4.92, 6.61, 12.19], [-0.18, 3.92, 12.74], [-1.27, 5.7, 12.95], [-2.24, 7.7, 13.37], [2.35, 5.03, 13.87], [-3.91, 7.04, 14.29], [-4.99, 8.81, 14.5], [-0.29, 6.12, 14.96], [-4.68, 10.3, 15.02], [0.48, 1.47, 15.14], [-3.21, 10.32, 15.74], [-2.83, 7.26, 16.06], [1.17, 4.26, 16.1], [-0.3, 4.98, 16.12], [-3.14, 7.79, 17.55], [-4.6, 8.5, 17.57], [-0.61, 5.51, 17.61], [-0.22, 2.44, 17.93], [-3.91, 11.3, 18.53], [1.25, 2.46, 18.64], [-3.14, 6.64, 18.71], [1.56, 3.95, 19.17], [0.48, 5.73, 19.38], [-5.78, 7.73, 19.8], [-1.19, 5.06, 20.3], [-2.16, 7.07, 20.71], [-3.27, 8.84, 20.92], [1.49, 6.17, 21.49], [-2.9, 10.32, 21.44], [-4.81, 7.93, 21.59], [0.34, 3.91, 22.1], [-6.41, 7.37, 22.45], [-4.01, 10.75, 22.58], [1.5, 4.97, 22.59], [0.39, 1.39, 24.0], [-2.72, 8.6, 24.04], [1.08, 5.3, 24.12], [-5.36, 8.74, 24.38], [-0.69, 4.68, 24.58], [-3.93, 8.75, 25.18], [-6.82, 6.52, 24.93], [-3.73, 10.29, 25.72], [2.08, 5.91, 25.76], [-3.86, 7.5, 26.17], [-4.95, 5.27, 7.38], [-0.32, 6.94, 8.02], [-1.33, 8.87, 7.88], [-2.0, 6.35, 8.8], [-1.31, 10.44, 8.36], [-0.99, 1.72, 9.05], [-3.57, 4.19, 9.38], [0.79, 7.51, 9.59], [-2.69, 10.4, 9.36], [-2.2, 5.01, 9.67], [0.34, 7.82, 11.11], [-1.19, 8.44, 11.09], [-2.31, 5.38, 11.24], [-2.07, 2.47, 11.63], [-3.91, 4.83, 12.08], [-2.3, 8.87, 12.24], [0.37, 6.61, 12.19], [-1.93, 10.35, 12.74], [-3.01, 12.12, 12.95], [-0.5, 1.28, 13.37], [-2.93, 5.03, 13.87], [1.38, 7.04, 14.29], [0.29, 8.81, 14.5], [-5.57, 6.12, 14.96], [-2.94, 3.88, 15.02], [-1.27, 7.89, 15.14], [-1.47, 3.9, 15.74], [2.46, 7.26, 16.06], [-4.11, 4.26, 16.1], [-2.04, 11.4, 16.12], [-1.39, 1.36, 17.55], [0.68, 8.5, 17.57], [-5.89, 5.51, 17.61], [-1.96, 8.87, 17.93], [-2.16, 4.87, 18.53], [-0.49, 8.89, 18.64], [2.14, 6.64, 18.71], [-3.72, 3.95, 19.17], [-4.81, 5.73, 19.38], [-0.5, 7.73, 19.8], [-2.93, 11.49, 20.3], [-0.42, 0.64, 20.71], [-1.52, 2.43, 20.94], [-3.82, 6.16, 21.47], [-1.16, 3.91, 21.45], [0.48, 7.94, 21.56], [-1.39, 10.29, 22.06], [-1.08, 7.31, 22.4], [-2.28, 4.34, 22.59], [-3.81, 4.96, 22.56], [-1.33, 7.75, 23.94], [-0.94, 2.34, 24.16], [-4.25, 5.32, 24.08], [-0.08, 8.74, 24.32], [-2.42, 11.21, 24.72], [-2.26, 2.41, 25.21], [-1.42, 6.46, 24.89], [-2.12, 3.97, 25.71], [-3.08, 5.82, 25.7], [1.39, 7.65, 26.26], [-1.98, 10.1, 53.14], [-5.51, 5.8, 51.37], [-1.98, 10.1, 49.6], [-5.51, 5.75, 46.22], [-1.98, 10.05, 44.45], [-5.51, 5.75, 42.68], [-1.98, 10.06, 39.19], [-5.51, 5.76, 37.42], [-1.98, 10.06, 35.64], [-5.52, 5.74, 32.2], [-1.97, 10.05, 30.46], [-5.48, 5.7, 28.63], [-0.24, 0.46, 53.14], [-0.24, 2.59, 51.37], [-0.25, 0.46, 49.6], [-0.24, 2.53, 46.22], [-0.25, 0.41, 44.45], [-0.24, 2.53, 42.68], [-0.25, 0.42, 39.19], [-0.24, 2.54, 37.42], [-0.25, 0.42, 35.64], [-0.25, 2.48, 32.17], [-0.23, 0.38, 30.38], [-0.21, 2.51, 28.62], [-2.0, 3.68, 53.14], [-1.99, 5.8, 51.37], [-2.0, 3.68, 49.6], [-1.99, 5.75, 46.22], [-2.0, 3.62, 44.45], [-1.99, 5.75, 42.68], [-2.0, 3.63, 39.19], [-1.99, 5.76, 37.42], [-2.0, 3.63, 35.64], [-1.97, 5.71, 32.15], [-1.99, 3.58, 30.38], [-2.02, 5.72, 28.64], [-3.75, 6.89, 53.14], [-3.74, 9.01, 51.37], [-3.75, 6.89, 49.6], [-3.74, 8.96, 46.22], [-3.75, 6.84, 44.45], [-3.74, 8.96, 42.68], [-3.75, 6.84, 39.19], [-3.74, 8.97, 37.42], [-3.75, 6.84, 35.64], [-3.74, 8.93, 32.22], [-3.75, 6.81, 30.43], [-3.73, 8.95, 28.72], [1.53, 3.68, 53.14], [1.53, 5.8, 51.37], [1.52, 3.68, 49.6], [1.53, 5.75, 46.22], [1.52, 3.62, 44.45], [1.53, 5.75, 42.68], [1.52, 3.63, 39.19], [1.53, 5.76, 37.42], [1.52, 3.63, 35.64], [1.53, 5.74, 32.15], [1.52, 3.58, 30.44], [1.55, 5.66, 28.64], [-0.23, 6.89, 53.14], [-0.22, 9.01, 51.37], [-0.23, 6.89, 49.6], [-0.22, 8.96, 46.22], [-0.23, 6.84, 44.45], [-0.22, 8.96, 42.68], [-0.23, 6.84, 39.19], [-0.22, 8.97, 37.42], [-0.23, 6.84, 35.64], [-0.2, 8.91, 32.17], [-0.23, 6.82, 30.36], [-0.26, 8.96, 28.63]], "largest_force_eV_per_A": 0.058}, "run_times": ["structure search with the learned potential PET-MAD and D3 (192 atoms): 469 s on 16 vCPUs (AMD EPYC).", "r²SCAN+rVV10 potentials and edges of a bulk crystal in our DFT code, 2 runs (6 to 20 atoms): 4 to 7 s each on 16 vCPUs (AMD EPYC).", "HSE06 band edges of a bulk crystal in our DFT code, 2 runs (6 to 20 atoms): 13 to 31 s each on 16 vCPUs (AMD EPYC, Intel Xeon).", "r²SCAN+rVV10 relaxation of a slab in our DFT code, 3 runs (72 to 192 atoms): 43 to 1,073 s each on 16 vCPUs (AMD EPYC, Intel Xeon).", "r²SCAN+rVV10 single point of a slab in our DFT code, 3 runs (72 to 192 atoms): 52 to 248 s each on 16 vCPUs (AMD EPYC, Intel Xeon)."]}